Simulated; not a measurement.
{"series": "Adsorption of HfCl4 on bare Al₂O₃", "what_changes": "its form and face", "about": "These values are gathered from the members' own records, and the series may have further members that aren't given here. A pair of members is compared in the methods that have both. The methods disagree on it if two put it in opposite orders, each by more than any stated margin, and it's otherwise too close to tell if one is within that margin. Signs are counted likewise. A percentage is null where the mean size is within the margin. Agreement between methods doesn't show that they're right.", "quantities": [{"quantity": "adsorption energy, in eV", "methods_and_checks": ["Plane-wave PAW DFT, with one adsorbate in a periodic slab's cell. A learned potential proposed the poses, r²SCAN+rVV10 relaxed the best, and the other functionals took its lowest structure, which they relaxed again on metals and left as it was elsewhere, so another form may be lower in them. Each value is for the lowest structure found in which the adsorbate stays whole, counted from the clean slab and the free adsorbate, and is negative for binding. A member that reacted in every start, or in effect in its lowest structure, is missing. Reactions weren't searched for and no barrier was calculated, so a member with no remark on a lower product may be only metastable too. Members can also differ in their cell, as each one's coverage shows, and unlike surfaces in their slab's thickness and in how fully they're ended."], "members": [{"member": "bare α-Al₂O₃(0001)", "note": "0.7 per nm²; Hf bonded to the surface's O at 2.07 Å; the search also met a lower product of a reaction, at -4.51 eV in r²SCAN+rVV10; its class is unchecked against measurements", "r²SCAN+rVV10": -4.37, "rev-vdW-DF2": -3.95, "RPBE-D3": -3.69, "HSE06-D3": -4.61, "ωB97M-V": -4.49}, {"member": "bare α-Al₂O₃(1-102)", "note": "0.8 per nm²; Hf bonded to the surface's O at 2.10 Å; its class is unchecked against measurements", "r²SCAN+rVV10": -3.63, "rev-vdW-DF2": -3.17, "RPBE-D3": -2.97, "HSE06-D3": -3.96, "ωB97M-V": -3.8}, {"member": "bare amorphous Al₂O₃", "note": "0.9 per nm²; Hf bonded to the surface's O at 2.13 Å; the search also met a lower product of a reaction, at -3.25 eV in r²SCAN+rVV10; its class is unchecked against measurements. ", "r²SCAN+rVV10": -3.08, "rev-vdW-DF2": -2.72, "RPBE-D3": -2.42, "HSE06-D3": -3.25, "ωB97M-V": -3.14}], "agreement": {"margin": 0.05, "all methods": {"on_each_member's_sign": {"agree": 3, "disagree": 0}, "on_each_pair's_order": {"agree": 3, "disagree": 0}}, "rev-vdW-DF2 against r²SCAN+rVV10": {"on_each_member's_sign": {"agree": 3, "disagree": 0}, "on_each_pair's_order": {"agree": 3, "disagree": 0}, "mean_difference": 0.413, "mean_absolute_difference_as_percent_of_the_mean_size": 11.2, "mean_absolute_difference_in_changes_between_members_as_percent_of_their_mean_size": 7.8}, "RPBE-D3 against r²SCAN+rVV10": {"on_each_member's_sign": {"agree": 3, "disagree": 0}, "on_each_pair's_order": {"agree": 3, "disagree": 0}, "mean_difference": 0.667, "mean_absolute_difference_as_percent_of_the_mean_size": 18.1, "mean_absolute_difference_in_changes_between_members_as_percent_of_their_mean_size": 1.6}, "HSE06-D3 against r²SCAN+rVV10": {"on_each_member's_sign": {"agree": 3, "disagree": 0}, "on_each_pair's_order": {"agree": 3, "disagree": 0}, "mean_difference": -0.247, "mean_absolute_difference_as_percent_of_the_mean_size": 6.7, "mean_absolute_difference_in_changes_between_members_as_percent_of_their_mean_size": 12.4}, "ωB97M-V against r²SCAN+rVV10": {"on_each_member's_sign": {"agree": 3, "disagree": 0}, "on_each_pair's_order": {"agree": 3, "disagree": 0}, "mean_difference": -0.117, "mean_absolute_difference_as_percent_of_the_mean_size": 3.2, "mean_absolute_difference_in_changes_between_members_as_percent_of_their_mean_size": 8.5}}}]}